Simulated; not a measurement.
{"formula": "KBe4SbO7", "space_group": "P6_3mc", "property": "band gap", "method": {"name": "HSE06, without phonons or spin–orbit coupling, but for the values that name the coupling", "program": "dft", "known_error": "In our tests on crystals other than halides to which it gave 4 to 6 eV, HSE06 missed 14 measured band gaps by 0.4 eV on average, nearly always too narrow, and 28 edges of absorption by as much, either way."}, "notes": ["The change that spin–orbit coupling makes to the gap is from HSE06 made self-consistent with it."], "structure": {"cell": {"a": 5.479, "c": 8.936}, "sites": [["K", "2b", "1/3", "2/3", 0], ["Be", "2a", 0, 0, 0.0639], ["Be", "6c", 0.1659, 0.8341, 0.3119], ["Sb", "2b", "1/3", "2/3", 0.6248], ["O", "2a", 0, 0, 0.25], ["O", "6c", 0.1616, 0.8384, 0.4967], ["O", "6c", 0.4956, 0.5044, 0.2535]], "relaxed_in": "r²SCAN", "starting_structure": "a guess, made by putting other elements into another crystal's structure, and relaxing or resizing it with learned potentials"}, "values": {"band_gap_eV": 5.53, "gap_type": "direct", "valence_top_at": "Γ", "conduction_bottom_at": "Γ", "least_direct_gap_eV": 5.53, "band_gap_with_spin_orbit_eV": 5.54, "least_direct_gap_with_spin_orbit_eV": 5.54}, "ground_state": {"method": "r²SCAN", "program": "dft", "energy_above_hull_meV_per_atom": 0, "band_gap_eV": 4.37, "band_gap_with_spin_orbit_eV": 4.38, "magnetic_order": "none"}, "run_times": {"this_property": ["HSE06 single point with band energies (26 atoms, 48 k-points, bands at 4 k-points): 58 s on 16 vCPUs (Intel Xeon).", "HSE06 single point (26 atoms, 18 k-points): 11 s on 16 vCPUs (Intel Xeon).", "HSE06+SOC single point (26 atoms, 18 k-points): 1.8 min on 16 vCPUs (Intel Xeon).", "Together these used 46 vCPU-minutes."]}}